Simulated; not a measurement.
{"formula": "Cu2Cr3AsS8", "space_group": "R-3m", "property": "plasma frequency and Fermi velocity", "method": {"name": "r²SCAN", "program": "The DFT code and BoltzTraP2 26.3.1", "known_error": "In our tests on 28 metals, its plasma frequencies missed the measured ones by 13% in the median and were mostly too high, most of all in the magnets Fe and FeSn, at 1.7 and 2.6 times the measured."}, "notes": ["BoltzTraP2 interpolated the bands from 111 irreducible k-points. The sums over the Fermi surface are at 300 K, without spin–orbit coupling. The plasma frequency is Drude's, unscreened. All electrons are taken to have one mean free path λ, which isn't calculated. Correlations that make electrons heavier are left out.", "These are the figures of the magnetic order that is given, and can change much with that order.", "The remaining notes are on the crystal's structure and ground state.", "Without a U, r²SCAN can turn an insulating sulfide or selenide with moments into a metal, as r²SCAN did GaV₄S₈ in our tests, though most such metals had no gap in HSE06 either.", "r²SCAN can give a metal moments that are too large, or that the real one lacks, and can choose the wrong order."], "caution": "The crystal's structure or ground state is in some doubt; see the notes after the results.", "values": {"plasma_frequency_eV": 1.81, "rms_fermi_velocity_1e5_m_per_s": 2.32, "resistivity_times_mean_free_path_1e-16_ohm_m2": 38.9, "lowest_plasma_frequency_eV": 1.57, "highest_plasma_frequency_eV": 2.22, "resistivity_times_mean_free_path_along_best_axis_1e-16_ohm_m2": 28.3, "resistivity_times_mean_free_path_along_worst_axis_1e-16_ohm_m2": 47.9, "spin_polarisation_of_current_percent": -16}, "structure": {"cell": {"a": 6.96, "c": 17.375}, "sites": [["Cu", "6c", 0, 0, 0.3712], ["Cr", "9d", 0.5, 0, 0.5], ["As", "3a", 0, 0, 0], ["S", "6c", 0, 0, 0.2415], ["S", "18h", 0.1588, 0.8412, 0.088]], "relaxed_in": "r²SCAN", "starting_structure": "a guess, made by putting other elements into another crystal's structure, and relaxing or resizing it with learned potentials"}, "ground_state": {"method": "r²SCAN", "program": "dft", "energy_above_hull_meV_per_atom": 0, "magnetic_order": "ferromagnetic", "kind_of_order_is_decided_in_this_method": false}, "notes_on_the_results": {"notes": ["The plasma frequency is 1.57 eV in the ab plane and 2.22 along c, with a root mean square of 1.81.", "The resistivity times λ is 47.9 × 10⁻¹⁶ Ω m² in the ab plane and 28.3 along c, with a harmonic mean of 38.9.", "The mean plasma frequency is 1.17 eV for the majority spin and 1.38 eV for the minority spin, which add in squares. In these sums the two spins have 0.29 and 0.11 states per eV and atom, with root-mean-square velocities of 1.77 and 3.32 × 10⁵ m/s. With one relaxation time, the current's spin polarisation is 16%, in favour of the minority spin.", "The remaining notes are on the crystal's structure and ground state.", "The magnetic order is undecided, since the lowest states are too close to rank with confidence."]}, "run_times": {"this_property": ["r²SCAN single point with band energies, 3 runs (14 atoms, 392 k-points, spin-polarised): from 19 s (bands at 44 k-points) to 56 s (bands at 320 k-points) on 16 vCPUs (AMD EPYC), summing to 1.7 min.", "BoltzTraP2, band interpolation and Boltzmann transport, 2 runs (14 atoms, 9 bands): 4 s (44 irreducible k-points) and 4 s (111 irreducible k-points) on 4 vCPUs (AMD EPYC).", "Together these used 28 vCPU-minutes."]}}